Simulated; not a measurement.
{"property": "how strain changes a point defect's energies", "host": "α-quartz", "formula": "SiO2", "defect": "F on a site of O paired with F on a site of O", "symbol": "F_O–F_O", "method": "Plane-wave PAW DFT, in a supercell of 144 sites with one k-point away from Γ, Gaussian smearing of 0.01 eV and no symmetry, at 0 K and without vibrations, dispersion or spin–orbit coupling. Each charge starts from its own lowest site, structure and spin, which a search of many sites, rebonded shapes and random moves had found in r²SCAN and HSE06, without strain and with an older build. HSE06 relaxed the atoms to 0.005 eV/Å without strain, and to 0.01 at each strain of the series. DD-r²SCAN and r²SCAN each moved the atoms again, without strain. Each method has its own lattice and elastic constants, and its cutoff's middle is 510 eV in HSE06, 570 eV in DD-r²SCAN and 570 eV in r²SCAN. DD-r²SCAN is a dielectric-dependent global hybrid on r²SCAN, whose 41.7% of exact exchange is the inverse of r²SCAN's optical permittivity. G₀W₀ gives only the slope of the host's gap, on r²SCAN's orbitals and lattice and among 4×4×2 k-points, and warned that its gap or screening isn't converged. Each relaxed cell was searched for lower electronic states. A strained one starts from the unstrained structure and magnetic order, so another form may come lower under strain. Dipoles come from the stress less the perfect supercell's, averaged over the defect's own symmetry. Charged formation energies have Kumagai and Oba's correction, with r²SCAN's static permittivity and its slope in the strain. Their dipoles take the band edge's own slope, in place of the program's estimated offset.", "known_error": "Against measurements, and as a share of their mean size, HSE06 missed the volumes of 12 dopants in Si, Ge, GaAs and diamond by 20% on average, the pressure shifts of 16 levels in Si, Ge, GaAs and InP by 19%, and the traceless dipoles of 6 defects in Si and diamond by 26%, with every clear sign right. Most of those levels' shifts are largely the band's own. No other host was checked, and so no oxide or nitride.", "definitions": "Strain and stress are positive in tension. The conventional cell's a lies along x and its b in the plane of x and y, and tensors are listed as xx, yy, zz, yz, xz and xy. The elastic dipole is minus the formation energy's slope in the strain, with the atoms' chemical potentials fixed. The relaxation volume is that energy's slope in the pressure, where 1 Å³ is 6.24 meV/GPa. It's the crystal's change of volume at a fixed number of sites. An atom's listed neighbours are only its nearest, and may leave out bonds that are over about a tenth longer. A charged defect's values depend on where its electrons go, and have the Fermi level tied to the valence band's top unless they name the conduction band. Where a strain splits either edge, dipoles and slopes take its mean, while the series takes the highest valence state and the lowest conduction one. Under biaxial strain the crystal is a film on the named plane with a free face, and under uniaxial stress a bar along the named direction with free sides, both by linear elasticity. Slopes are for the printed orientation under each equivalent plane or direction. The series takes at each sign the one that lowers the energy most, as if the defect could turn. Each charge is oriented and turned by itself, so the difference of two charges' printed slopes needn't be a level's. The values hold only for the printed form and its copies under the host's symmetry. Any form on an unlike site or along an unlike bond wasn't strained, though it can lie close in energy and have slopes of the other sign.", "notes": ["In this host relaxation volumes, and the slopes that follow from them, can depend on the supercell's size. In r²SCAN a larger supercell changed 5 of 14 tested states' relaxation volumes in this host by 12 to 26%.", "A charged state's volume from the pressure series' energies is rough in this host. A level that involves a strongly relaxed state can depend on the cell. ", "At the charge +2: In the search this pair lay above its separated parts at every Fermi level, so it isn't bound, and would last only while they can't move.", "At the charge -2: In the search this pair lay above its separated parts at every Fermi level, so it isn't bound, and would last only while they can't move.", "At a biaxial strain of +2% in HSE06, the charge 0 may have changed its form, as an atom moved 0.82 Å.", "In HSE06 the relaxation volume of the charge -2 is -8.5 Å³ by the energies at the two pressures, against -11.9 by the stress, so it's unsure or changes quickly with the volume."], "host_crystal": {"space_group": "P3_221", "a_b_c_Å": {"HSE06": [4.982, 4.982, 5.467], "DD-r²SCAN": [4.904, 4.904, 5.392], "r²SCAN": [4.919, 4.919, 5.416]}, "volume_per_atom_Å3": {"HSE06": 13.06, "DD-r²SCAN": 12.48, "r²SCAN": 12.61}, "bulk_modulus_GPa": {"HSE06": 32, "DD-r²SCAN": 36, "r²SCAN": 38}, "elastic_constants_in_HSE06_GPa": {"C11": 87, "C12": -3, "C13": 7, "C14": 20, "C24": -20, "C33": 94, "C44": 55, "C56": 20, "C66": 45}, "band_gap_eV": {"HSE06": 7.7, "DD-r²SCAN": 10.63, "r²SCAN": 6.61}, "gap_under_pressure_meV_per_GPa": {"HSE06": 105.0, "DD-r²SCAN": 129.0, "r²SCAN": 93.1, "G₀W₀": 77.2}, "dipole_to_add_per_unit_charge_for_the_conduction_band_in_HSE06_eV": [3.5, 3.5, 3.0, 0.0, 0.0, 0.0]}, "states": [{"charge": 2, "net_spin_μB": 0, "structure_in_HSE06": {"point_group_within_0.1_Å": "1", "in_words": "One F has 1 Si at 1.58 Å, and lies 0.22 Å from a site of O, which in the perfect crystal has 2 neighbours at a mean 1.61 Å. One F has 2 Si at 1.74 to 1.76 Å, and lies on a site of O, which in the perfect crystal has 2 neighbours at a mean 1.61 Å. One Si lies between the sites, with 3 O at 1.58 to 1.59 Å and 1 O at 1.83 Å. A site of Si, which in the perfect crystal has 4 neighbours at a mean 1.61 Å, is empty, with 1 F at 1.73 Å and 3 O at 1.81 to 1.84 Å from its middle. The host's other largest moves are O by 0.53 Å, O by 0.50 Å, O by 0.47 Å and O by 0.40 Å.", "nearest_atoms_Å": ["Si 1.01 -0.68 2.11", "F -1.11 0.05 -0.12", "F 0.11 0.88 -3.15", "O 1.74 -0.61 0.70", "Si -2.56 -0.15 -0.72", "O 0.46 0.74 2.59", "O -0.10 -1.79 2.20", "O 2.33 -1.04 3.32", "Si 1.16 2.03 -2.37", "Si -0.04 -0.37 -4.39"]}, "Bader_charges_and_volumes_in_HSE06": "F -0.87 e and 18.3 Å³; F -0.90 e and 14.8 Å³; Si +3.33 e and 2.9 Å³; the perfect host's O -1.68 e and 18.2 Å³; the perfect host's Si +3.35 e and 2.7 Å³", "elastic_dipole_eV": {"HSE06": [-2.9, -4.5, -3.2, 0.7, -3.8, 3.0], "DD-r²SCAN": [-3.1, -3.9, -2.3, -0.1, -4.0, 3.0], "r²SCAN": [-2.8, -3.2, -1.4, -0.4, -3.8, 2.9]}, "relaxation_volume_Å3": {"HSE06": -17.8, "DD-r²SCAN": -14.0, "r²SCAN": -10.9}, "relaxation_volume_with_the_Fermi_level_at_the_conduction_band_Å3": {"HSE06": 15.8, "DD-r²SCAN": 27.3, "r²SCAN": 19.0}, "slopes_of_the_formation_energy": {"meV_per_%_of_biaxial_strain": {"(0 0 1)": {"HSE06": 69, "DD-r²SCAN": 66, "r²SCAN": 57}}, "meV_per_%_of_strain_under_uniaxial_stress": {"[1 0 0]": {"HSE06": 27, "DD-r²SCAN": 23, "r²SCAN": 20}, "[1 1 0]": {"HSE06": -3, "DD-r²SCAN": -14, "r²SCAN": -15}, "[0 1 0]": {"HSE06": 76, "DD-r²SCAN": 75, "r²SCAN": 66}}}}, {"charge": 0, "net_spin_μB": 0, "structure_in_HSE06": {"point_group_within_0.1_Å": "1", "in_words": "One F lies between the sites, with 1 Si at 1.57 Å. One F lies between the sites, with 1 Si at 1.59 Å. A site of O, which in the perfect crystal has 2 neighbours at a mean 1.61 Å, is empty, with 2 Si at 2.04 to 2.16 Å from its middle. A site of O, which in the perfect crystal has 2 neighbours at a mean 1.61 Å, is empty, with 1 Si at 1.04 Å and 1 Si at 1.63 Å from its middle. The host's other largest moves are O by 0.71 Å, Si by 0.70 Å, Si by 0.45 Å and O by 0.41 Å.", "nearest_atoms_Å": ["F -0.63 0.51 0.18", "F 0.68 -1.24 -0.80", "Si 0.80 0.99 0.67", "Si -0.03 -2.13 -1.89", "Si 0.04 2.73 2.05", "O 1.69 1.42 -0.63", "O 1.17 -2.49 -2.88"]}, "Bader_charges_and_volumes_in_HSE06": "F -0.88 e and 15.3 Å³; F -0.88 e and 16.0 Å³", "elastic_dipole_eV": {"HSE06": [-0.9, 3.2, 3.6, 2.2, 2.5, 4.6], "DD-r²SCAN": [0.2, 2.9, 3.3, 2.4, 3.1, 4.4], "r²SCAN": [0.9, 3.1, 2.6, 2.5, 3.6, 4.3]}, "relaxation_volume_Å3": {"HSE06": 9.4, "DD-r²SCAN": 9.2, "r²SCAN": 9.0}, "slopes_of_the_formation_energy": {"meV_per_%_of_biaxial_strain": {"(0 0 1)": {"HSE06": -18, "DD-r²SCAN": -26, "r²SCAN": -34}}, "meV_per_%_of_strain_under_uniaxial_stress": {"[1 0 0]": {"HSE06": 21, "DD-r²SCAN": 15, "r²SCAN": 8}, "[1 1 0]": {"HSE06": -57, "DD-r²SCAN": -56, "r²SCAN": -58}, "[0 1 0]": {"HSE06": 10, "DD-r²SCAN": 9, "r²SCAN": 8}}}}, {"charge": -2, "net_spin_μB": 0, "structure_in_HSE06": {"point_group_within_0.1_Å": "1", "in_words": "One F lies between the sites, with 1 Si at 1.72 Å. One F lies between the sites, with 1 Si at 1.68 Å. A site of O, which in the perfect crystal has 2 neighbours at a mean 1.61 Å, is empty, with 1 Si at 1.21 Å and 1 Si at 1.40 Å from its middle. A site of O, which in the perfect crystal has 2 neighbours at a mean 1.61 Å, is empty, with 2 Si at 1.28 to 1.29 Å from its middle. The host's other largest moves are Si by 0.44 Å, Si by 0.41 Å, Si by 0.36 Å and O by 0.36 Å.", "nearest_atoms_Å": ["F 0.45 -0.75 1.53", "F 0.08 0.04 -0.86", "Si 0.13 -1.51 -1.59", "Si -0.79 0.22 2.10", "Si 0.09 2.06 0.73", "Si -1.03 -0.07 -3.17", "O -0.96 -2.25 -0.59"]}, "Bader_charges_and_volumes_in_HSE06": "F -0.90 e and 12.9 Å³; F -0.90 e and 13.1 Å³", "elastic_dipole_eV": {"HSE06": [3.7, -8.9, -1.8, 3.4, 1.7, 4.8], "DD-r²SCAN": [4.8, -7.2, -0.5, 4.2, 2.7, 5.0], "r²SCAN": [5.0, -5.5, 0.0, 4.4, 2.7, 4.4]}, "relaxation_volume_Å3": {"HSE06": -11.9, "DD-r²SCAN": -4.4, "r²SCAN": -0.9}, "relaxation_volume_with_the_Fermi_level_at_the_conduction_band_Å3": {"HSE06": -45.5, "DD-r²SCAN": -45.7, "r²SCAN": -30.7}, "slopes_of_the_formation_energy": {"meV_per_%_of_biaxial_strain": {"(0 0 1)": {"HSE06": 50, "DD-r²SCAN": 23, "r²SCAN": 5}}, "meV_per_%_of_strain_under_uniaxial_stress": {"[1 0 0]": {"HSE06": -29, "DD-r²SCAN": -42, "r²SCAN": -43}, "[1 1 0]": {"HSE06": 13, "DD-r²SCAN": -5, "r²SCAN": -12}, "[0 1 0]": {"HSE06": 88, "DD-r²SCAN": 75, "r²SCAN": 61}}}}], "levels": [{"transition": "(+2/0)", "notes": ["These charges' lowest forms are different centres, on unlike sites, along unlike axes or with their parts exchanged. So this level and its shifts hold only if the defect can move from one to the other."], "above_the_valence_band_eV": {"HSE06": 3.34, "DD-r²SCAN": 5.19, "r²SCAN": 2.55}, "growth_of_its_distance_from_the_valence_band_meV_per_GPa": {"HSE06": 85, "DD-r²SCAN": 72, "r²SCAN": 62}, "growth_of_its_distance_from_the_conduction_band_meV_per_GPa": {"HSE06": 20, "DD-r²SCAN": 57, "r²SCAN": 31}}, {"transition": "(0/-2)", "notes": ["These charges' lowest forms are different centres, on unlike sites, along unlike axes or with their parts exchanged. So this level and its shifts hold only if the defect can move from one to the other."], "above_the_valence_band_eV": {"HSE06": 7.15, "DD-r²SCAN": 9.04, "r²SCAN": 6.21}, "growth_of_its_distance_from_the_valence_band_meV_per_GPa": {"HSE06": -66, "DD-r²SCAN": -42, "r²SCAN": -31}, "growth_of_its_distance_from_the_conduction_band_meV_per_GPa": {"HSE06": 171, "DD-r²SCAN": 171, "r²SCAN": 124}}], "agreement_of_the_methods": "Each of the defect's volumes and slopes has 3 methods. Of the 21 that aren't close to zero, they differ on the sign of 1 (the uniaxial slope for the charge -2 on [1 1 0]), and their range is a median 33% of the largest size. They agree on the order of the charges' volumes.", "series_in_HSE06": {"hydrostatic_pressure": {"volume_change_%": [-1.5, 0.0, 1.5], "pressure_GPa": [0.52, 0.0, -0.45], "band_gap_eV": [7.754, 7.702, 7.649], "charge_+2": {"change_in_formation_energy_meV": [-43, 0, 55], "the_same_at_the_conduction_band_meV": [61, 0, -51], "mean_distance_from_F_to_its_1_nearest_Si_Å": [1.582, 1.582, 1.582], "mean_distance_from_F_to_its_2_nearest_Si_Å": [1.751, 1.753, 1.755]}, "charge_0": {"change_in_formation_energy_meV": [30, 0, -24], "mean_distance_from_F_to_its_1_nearest_Si_Å": [1.579, 1.58, 1.581]}, "charge_-2": {"change_in_formation_energy_meV": [-21, 0, 29], "mean_distance_from_F_to_its_1_nearest_Si_Å": [1.703, 1.699, 1.696]}, "(+2/0)_between_different_centres_above_the_valence_band_eV": [3.377, 3.34, 3.301], "(0/-2)_between_different_centres_above_the_valence_band_eV": [7.129, 7.155, 7.182]}, "biaxial_strain_on_(0 0 1)": {"strain_%": [-2.0, -1.0, 0.0, 1.0, 2.0], "stress_GPa": [-1.82, -0.88, 0.0, 0.78, 1.53], "volume_change_per_unit_strain": 1.85, "band_gap_eV": [7.834, 7.768, 7.702, 7.633, 7.55], "rise_of_the_valence_top_beyond_its_mean_slope_meV": [-1, -1, 0, 4, 21], "charge_+2": {"change_in_formation_energy_meV": [-121, -60, 0, 68, 168], "the_same_at_the_conduction_band_meV": [143, 72, 0, -71, -137], "mean_distance_from_F_to_its_1_nearest_Si_Å": [1.582, 1.582, 1.582, 1.581, 1.581], "mean_distance_from_F_to_its_2_nearest_Si_Å": [1.749, 1.751, 1.753, 1.755, 1.758]}, "charge_0": {"change_in_formation_energy_meV": [49, 21, 0, -16, -55], "mean_distance_from_F_to_its_1_nearest_Si_Å": [1.579, 1.58, 1.58, 1.58, 1.58]}, "charge_-2": {"change_in_formation_energy_meV": [-50, -31, 0, 48, 117], "mean_distance_from_F_to_its_1_nearest_Si_Å": [1.705, 1.703, 1.699, 1.697, 1.695]}, "(+2/0)_between_different_centres_above_the_valence_band_eV": [3.425, 3.381, 3.34, 3.298, 3.229], "(0/-2)_between_different_centres_above_the_valence_band_eV": [7.105, 7.129, 7.155, 7.187, 7.241]}, "uniaxial_stress_along_[1 0 0]_unless_another_is_named": {"strain_%": [-1.0, 0.0, 1.0], "stress_GPa": [-0.8, 0.0, 0.8], "volume_change_per_unit_strain": 0.89, "band_gap_eV": [7.733, 7.702, 7.657], "rise_of_the_valence_top_beyond_its_mean_slope_meV": [0, 0, 13], "charge_+2": {"direction": ["[0 1 0]", null, "[1 1 0]"], "change_in_formation_energy_meV": [-71, 0, 21], "the_same_at_the_conduction_band_meV": [-9, 0, -69], "mean_distance_from_F_to_its_1_nearest_Si_Å": [1.581, 1.582, 1.582], "mean_distance_from_F_to_its_2_nearest_Si_Å": [1.753, 1.753, 1.756]}, "charge_0": {"direction": ["[1 0 0]", null, "[1 1 0]"], "change_in_formation_energy_meV": [-16, 0, -60], "mean_distance_from_F_to_its_1_nearest_Si_Å": [1.58, 1.58, 1.579]}, "charge_-2": {"direction": ["[0 1 0]", null, "[1 0 0]"], "change_in_formation_energy_meV": [-76, 0, -54], "mean_distance_from_F_to_its_1_nearest_Si_Å": [1.702, 1.699, 1.699]}, "(+2/0)_between_different_centres_above_the_valence_band_eV": [3.368, 3.34, 3.3], "(0/-2)_between_different_centres_above_the_valence_band_eV": [7.125, 7.155, 7.158]}}, "run_times": ["HSE06 relaxation and search for lower states of the perfect supercell, in the DFT code (144 atoms): 24 s on one H200.", "HSE06 relaxation and search for lower states, in the DFT code, 3 runs (144 atoms): 23 to 27 s each on one H200.", "HSE06 relaxations and searches for lower states under strain of the perfect supercell, in the DFT code, 2 runs (144 atoms): 36 to 37 s each on one H100.", "HSE06 relaxations and searches for lower states under strain of the perfect supercell, in the DFT code, 3 runs (144 atoms): 38 to 68 s each on one H200.", "HSE06 relaxations and searches for lower states under strain, in the DFT code, 3 runs (144 atoms): 133 to 155 s each on one H200.", "DD-r²SCAN relaxation and search for lower states of the perfect supercell, in the DFT code (144 atoms): 47 s on one H200.", "DD-r²SCAN relaxation and search for lower states, in the DFT code, 3 runs (144 atoms): 35 to 42 s each on one H200.", "r²SCAN relaxation and search for lower states of the perfect supercell, in the DFT code (144 atoms): 97 s on 8 vCPUs (AMD EPYC).", "r²SCAN relaxation and search for lower states, in the DFT code, 3 runs (144 atoms): 90 to 149 s each on 8 vCPUs (AMD EPYC)."]}